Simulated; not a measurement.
{"property": "local vibrational modes of a defect", "host": "cubic BN", "formula": "BN", "defect": "Si on a site of B paired with a vacancy of B", "symbol": "Si_B–v_B", "charge": "-2", "space_group_of_the_host": "F-43m", "series": ["Local modes of Si on a site of B paired with another defect, in cubic BN", "Local modes of Si_B–v_B in cubic BN, by charge", "Local modes of Si_B–v_B(-2) across hosts"], "method": "Every value is calculated by DFT, and not measured, in the plane-wave PAW program VASP 6.6.1, and is in the meta-GGA r²SCAN unless it's under another method's name. The cell has 96 sites, on the lattice of r²SCAN in our DFT code, with one mean-value k-point, a cutoff of 500 eV and the PAW files B_GW, N_GW_new and Si. Its charge has a uniform background, and its forces no correction for that. Each run began with a rough one in PBEsol, from neutral atoms, whose mismatch in charge can set off a BRMIX warning there. The form and spin that it starts from were the lowest at this charge in HSE06, in a search of many sites, shapes and spins in our DFT code, on an earlier build, in which this charge is stable for some Fermi levels. That leaves out states whose carrier spreads into the host's bands. Such a search misses a lower form in about 4% of cases. r²SCAN relaxed that start, and moved the light atom (Si#1) by ±0.02 Å along three axes. The other force constants began as the perfect supercell's in r²SCAN, with guessed springs for new bonds. Those that a local mode needs were then calculated, by further moves along it, until at least 95% of it lay along calculated moves. That analysis is by our own code. To compare methods, the screened hybrid HSE06 and the GGAs PBEsol and RPBE were each set to relax the defect in that cell, and to move one light atom there along its stiffest axis. All keep that one lattice. Each method's own would change its values. There is no dispersion term, spin–orbit coupling, temperature or zero-point expansion of the lattice.", "lab_check": "For modes of heavier atoms, r²SCAN passed a check against 45 measured lines in semiconductors, with none in an oxide. It found no mode for one. Its harmonic values of the rest were 2.0% off on average and 9% at worst, and its changes between defects in one host were 8% off, with the right sign in 269 of the 270 that were over 3%. HSE06 was about 2% off, and PBEsol and RPBE 3 to 4% too low. Over both H and heavier atoms, 45 isotope shifts were 4.6% off. Most of the measured lines were read in abstracts, reviews and tables, and no mode in a gap of the host's bands was among them.", "known_error": "In 95 defects in oxides, nitrides and other crystals with wide gaps, a cell of about twice this size changed local modes by 0.5% on average and 2.6% at most, but for one that relaxed otherwise. A 2×2×2 k-mesh changed those of about 120 defects by 0.2% on average and 3% at most. Harder PAW files at 950 eV changed 115 defects' modes by 0.5% on average and 7% at most. Moving every atom changed three defects' by at most 0.2%. A mode near a band's edge can count as local in one cell and not in another, and one can be missed if it's weakly localised, above all in a gap, or if it lies mostly on a displaced neighbour. Under 1,000 cm⁻¹ HSE06's values, which come from its forces, are now and then rough. ", "definitions": "A local mode here lies outside the perfect crystal's phonon bands (over 1% above their top, or in a gap and 2.5% clear of them), and has at least 30% of its kinetic energy on the light atoms and their neighbours. The defect's other atoms may have modes of their own, which are given apart, and only where they were calculated and lie over 2% above the bands. The point group is that of the atoms within about 3 Å of the defect, to 0.05 Å. Modes that it makes degenerate are given as one, at their mean, since the cell's shape and its k-points can split them, and can lower the point group too. Wavenumbers are harmonic unless they're called anharmonic, and are for each element's commonest isotope. Whether a mode shows in infrared absorption or Raman scattering isn't calculated. A light atom's force constants and own wavenumbers are with every other atom held, along its three principal axes, and aren't lines of a spectrum. Its quartiles are those of the wavenumbers among which its kinetic energy along that axis is shared once all atoms move. Inside the host's bands these are rough, since they rest mostly on the perfect crystal's force constants, and are no sharp lines. A small v is a vacancy.", "structure_in_r²SCAN": {"shape": "One Si lies on a 4-fold site of B, with 4 N at 1.60 to 1.73 Å. A 4-fold site of B is empty, 2.46 Å from the Si.", "point_group": "Cs", "atoms_Å": {"Si#1": "0.000 0.000 0.000", "N#2": "-1.069 -0.843 0.843", "N#3": "0.983 1.037 0.903", "N#4": "0.983 -0.903 -1.037", "N#5": "-0.930 1.032 -1.032"}, "largest_force_left_eV/Å": 0.004}, "electrons_in_r²SCAN": {"net_spin_μB": 0, "least_gap_within_one_spin_at_the_k_point_eV": 3.88, "energies_of_other_net_spins_above_it_unrelaxed_eV": {"2 μB": "no result"}}, "top_of_the_host's_phonon_bands_in_r²SCAN": "1312 cm⁻¹, from the force constants of a perfect cell of 216 sites. Those lack the long-range field of the longest longitudinal optical waves, which may lie higher, or in a gap. Without that field a gap among the optical bands can also close, and a mode in it then isn't listed.", "local_modes": "In r²SCAN none was found about Si#1, whose motion is shared among the host's own modes, or only weakly localised.", "light_atoms_in_r²SCAN": [{"atom": "Si#1", "neighbours_Å": {"N#2": 1.601, "N#3": 1.69, "N#4": 1.69, "N#5": 1.731}, "principal_axes": [{"axis": "-0.81 -0.41 0.41", "force_constant_eV/Å²": 63.8, "own_wavenumber_cm⁻¹": 787, "quartiles_cm⁻¹": [380, 580, 1070]}, {"axis": "0.00 0.71 0.71", "force_constant_eV/Å²": 47.5, "own_wavenumber_cm⁻¹": 679, "quartiles_cm⁻¹": [370, 540, 840]}, {"axis": "-0.58 0.57 -0.57", "force_constant_eV/Å²": 34.7, "own_wavenumber_cm⁻¹": 581, "quartiles_cm⁻¹": [350, 350, 640]}]}], "own_wavenumber_of_Si#1_along_its_stiffest_axis": {"by_method_cm⁻¹": {"r²SCAN": 787, "HSE06": 789, "PBEsol": 773, "RPBE": 777}, "methods'_range_as_%_of_their_mean": 2.0}, "bonds_by_method_Å": {"Si#1–N#2": {"r²SCAN": 1.601, "HSE06": 1.602, "PBEsol": 1.609, "RPBE": 1.608}}, "host_crystal": {"primitive_cell_Å": ["1.8049 -1.8049 0.0000", "-1.8049 0.0000 -1.8049", "1.8049 1.8049 0.0000"], "supercell_matrices": {"96 sites": [[2, -2, 0], [4, 3, 3], [-2, 1, 3]]}}, "run_times": ["r²SCAN relaxation, force constants and local modes, in VASP, in the small cell (95 atoms): 781 s on 16 vCPUs (AMD EPYC).", "HSE06 relaxation and displacements, in VASP, in the small cell (95 atoms): 800 s on 16 vCPUs (Intel Xeon).", "PBEsol relaxation and displacements, in VASP, in the small cell (95 atoms): 158 s on 16 vCPUs (AMD EPYC).", "RPBE relaxation and displacements, in VASP, in the small cell (95 atoms): 102 s on 16 vCPUs (Intel Xeon).", "r²SCAN single point at another spin, in VASP, in the small cell (95 atoms): 284 s on 16 vCPUs (AMD EPYC)."]}